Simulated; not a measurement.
{"series": "Al clusters on Si(111), with one H on each top Si atom", "what_changes": "the number of atoms", "about": "These values are gathered from the members' own records, and the series may have further members that aren't given here. A pair of members is compared in the methods that have both. The methods disagree on it if two put it in opposite orders, each by more than any stated margin, and it's otherwise too close to tell if one is within that margin. Signs are counted likewise. A percentage is null where the mean size is within the margin. Agreement between methods doesn't show that they're right.", "quantities": [{"quantity": "binding of the last atom, against a lone adatom, in eV", "methods_and_checks": ["Slab DFT in our DFT code, on the lowest flat and heaped clusters that a search with learned potentials and DFT found. Each semilocal method relaxed those, and any hybrid's or VASP's values are single points. A positive binding is a gain. One that breaks or much stretches a bond of the slab counts as reacted, and is used only where no other was found, or where most clusters react. A cluster is heaped if an atom sits on top of others, or stands over 1.2 Å above one and clearly further from the slab, so an upright one counts. Any other is called flat, and can be tilted, puckered or even three-dimensional. Either may be a saddle. This method missed our own marks against measurements. In r²SCAN+rVV10, dimers' binding on metals had a median error of 47% (0.09 eV; always guessing the measured median gives 34%), too strong in 6 of 14, with the right sign in 10 of 11 changes over 0.1 eV. Lone atoms' binding, nearly all on metals, had a median error of 26% (0.53 eV; always guessing the measured median gives 15%), too strong in 21 of 26, with the right sign in 48 of 62 changes over 0.1 eV. Whether the flat cluster of six is the lower gave the observed wetting in 50 of 59 pairs, and wrongly said 'wets' in 9 and 'does not wet' in 0, while guessing that metals alone are wetted gets 50. No nitride, silica or passivated face was among these. The search can miss a form's lowest cluster, and the slab, its mesh or a sheet's cell can be too small. A search of twice the effort from another seed, on 25 random pairs whose surface mostly stays intact, ended over 0.1 eV lower for 8 of 129 structures and as much higher for 1 (by at most 1.2 eV, or 11% of that one's binding against free atoms). It found 6 forms that the first hadn't, and missed 3. With a denser mesh (and a metal one layer thicker) or a wider sheet, the binding per atom of 12 clusters of four against free atoms moved by at most 0.09 eV (2%). Heaped less flat moved by at most 0.11 eV (10% of its mean size), but for one case whose new search missed the lowest heap, by 2.0 eV."], "members": [{"member": "2 atoms", "note": "A reacted structure lies 1.3 eV lower in r²SCAN+rVV10. Its own record lists doubts.", "r²SCAN+rVV10": 1.01, "PBEsol": 0.71, "rev-vdW-DF2": 0.83, "HSE06+D3(BJ)": 0.68}, {"member": "3 atoms", "note": "Its flat form's atoms differ in height by 0.9 Å, so that form isn't a level layer. A reacted structure lies 2.3 eV lower in r²SCAN+rVV10. Its own record lists doubts.", "r²SCAN+rVV10": 1.24, "PBEsol": 0.84, "rev-vdW-DF2": 0.98}, {"member": "4 atoms", "note": "Its flat form's atoms differ in height by 1.4 Å, so that form isn't a level layer. A reacted structure lies 2.1 eV lower in r²SCAN+rVV10. Its own record lists doubts.", "r²SCAN+rVV10": 2.13}, {"member": "5 atoms", "note": "A reacted structure lies 2.6 eV lower in r²SCAN+rVV10. Its own record lists doubts.", "r²SCAN+rVV10": 1.43}, {"member": "6 atoms", "note": "A reacted structure lies 3.0 eV lower in r²SCAN+rVV10. Its own record lists doubts.", "r²SCAN+rVV10": 2.45}], "agreement": {"margin": 0.05, "all methods": {"on_each_member's_sign": {"agree": 2, "disagree": 0}, "on_each_pair's_order": {"agree": 1, "disagree": 0}}, "PBEsol against r²SCAN+rVV10": {"on_each_member's_sign": {"agree": 2, "disagree": 0}, "on_each_pair's_order": {"agree": 1, "disagree": 0}, "mean_difference": -0.35, "mean_absolute_difference_as_percent_of_the_mean_size": 31.1, "mean_absolute_difference_in_changes_between_members_as_percent_of_their_mean_size": 43.5}, "rev-vdW-DF2 against r²SCAN+rVV10": {"on_each_member's_sign": {"agree": 2, "disagree": 0}, "on_each_pair's_order": {"agree": 1, "disagree": 0}, "mean_difference": -0.22, "mean_absolute_difference_as_percent_of_the_mean_size": 19.6, "mean_absolute_difference_in_changes_between_members_as_percent_of_their_mean_size": 34.8}}}, {"quantity": "energy per atom over the bulk metal, in eV", "methods_and_checks": ["Slab DFT in our DFT code, on the lowest flat and heaped clusters that a search with learned potentials and DFT found. Each semilocal method relaxed those, and any hybrid's or VASP's values are single points. A positive binding is a gain. One that breaks or much stretches a bond of the slab counts as reacted, and is used only where no other was found, or where most clusters react. A cluster is heaped if an atom sits on top of others, or stands over 1.2 Å above one and clearly further from the slab, so an upright one counts. Any other is called flat, and can be tilted, puckered or even three-dimensional. Either may be a saddle. This method missed our own marks against measurements. In r²SCAN+rVV10, dimers' binding on metals had a median error of 47% (0.09 eV; always guessing the measured median gives 34%), too strong in 6 of 14, with the right sign in 10 of 11 changes over 0.1 eV. Lone atoms' binding, nearly all on metals, had a median error of 26% (0.53 eV; always guessing the measured median gives 15%), too strong in 21 of 26, with the right sign in 48 of 62 changes over 0.1 eV. Whether the flat cluster of six is the lower gave the observed wetting in 50 of 59 pairs, and wrongly said 'wets' in 9 and 'does not wet' in 0, while guessing that metals alone are wetted gets 50. No nitride, silica or passivated face was among these. The search can miss a form's lowest cluster, and the slab, its mesh or a sheet's cell can be too small. A search of twice the effort from another seed, on 25 random pairs whose surface mostly stays intact, ended over 0.1 eV lower for 8 of 129 structures and as much higher for 1 (by at most 1.2 eV, or 11% of that one's binding against free atoms). It found 6 forms that the first hadn't, and missed 3. With a denser mesh (and a metal one layer thicker) or a wider sheet, the binding per atom of 12 clusters of four against free atoms moved by at most 0.09 eV (2%). Heaped less flat moved by at most 0.11 eV (10% of its mean size), but for one case whose new search missed the lowest heap, by 2.0 eV."], "members": [{"member": "2 atoms", "note": "A reacted structure lies 1.3 eV lower in r²SCAN+rVV10. Its own record lists doubts.", "r²SCAN+rVV10": 2.41, "PBEsol": 2.09, "rev-vdW-DF2": 2.06}, {"member": "3 atoms", "note": "Its flat form's atoms differ in height by 0.9 Å, so that form isn't a level layer. A reacted structure lies 2.3 eV lower in r²SCAN+rVV10. Its own record lists doubts.", "r²SCAN+rVV10": 2.17, "PBEsol": 1.92, "rev-vdW-DF2": 1.87}, {"member": "4 atoms", "note": "Its flat form's atoms differ in height by 1.4 Å, so that form isn't a level layer. A reacted structure lies 2.1 eV lower in r²SCAN+rVV10. Its own record lists doubts.", "r²SCAN+rVV10": 1.82}, {"member": "5 atoms", "note": "A reacted structure lies 2.6 eV lower in r²SCAN+rVV10. Its own record lists doubts.", "r²SCAN+rVV10": 1.76, "rev-vdW-DF2": 1.49}, {"member": "6 atoms", "note": "A reacted structure lies 3.0 eV lower in r²SCAN+rVV10. Its own record lists doubts.", "r²SCAN+rVV10": 1.54}], "agreement": {"margin": 0.04, "all methods": {"on_each_member's_sign": {"agree": 3, "disagree": 0}, "on_each_pair's_order": {"agree": 3, "disagree": 0}}, "rev-vdW-DF2 against r²SCAN+rVV10": {"on_each_member's_sign": {"agree": 3, "disagree": 0}, "on_each_pair's_order": {"agree": 3, "disagree": 0}, "mean_difference": -0.307, "mean_absolute_difference_as_percent_of_the_mean_size": 14.5, "mean_absolute_difference_in_changes_between_members_as_percent_of_their_mean_size": 12.3}, "PBEsol against r²SCAN+rVV10": {"on_each_member's_sign": {"agree": 2, "disagree": 0}, "on_each_pair's_order": {"agree": 1, "disagree": 0}, "mean_difference": -0.285, "mean_absolute_difference_as_percent_of_the_mean_size": 12.4, "mean_absolute_difference_in_changes_between_members_as_percent_of_their_mean_size": 29.2}}}, {"quantity": "heaped less flat, for the whole cluster (positive if flat is lower), in eV", "methods_and_checks": ["Slab DFT in our DFT code, on the lowest flat and heaped clusters that a search with learned potentials and DFT found. Each semilocal method relaxed those, and any hybrid's or VASP's values are single points. A positive binding is a gain. One that breaks or much stretches a bond of the slab counts as reacted, and is used only where no other was found, or where most clusters react. A cluster is heaped if an atom sits on top of others, or stands over 1.2 Å above one and clearly further from the slab, so an upright one counts. Any other is called flat, and can be tilted, puckered or even three-dimensional. Either may be a saddle. This method missed our own marks against measurements. In r²SCAN+rVV10, dimers' binding on metals had a median error of 47% (0.09 eV; always guessing the measured median gives 34%), too strong in 6 of 14, with the right sign in 10 of 11 changes over 0.1 eV. Lone atoms' binding, nearly all on metals, had a median error of 26% (0.53 eV; always guessing the measured median gives 15%), too strong in 21 of 26, with the right sign in 48 of 62 changes over 0.1 eV. Whether the flat cluster of six is the lower gave the observed wetting in 50 of 59 pairs, and wrongly said 'wets' in 9 and 'does not wet' in 0, while guessing that metals alone are wetted gets 50. No nitride, silica or passivated face was among these. The search can miss a form's lowest cluster, and the slab, its mesh or a sheet's cell can be too small. A search of twice the effort from another seed, on 25 random pairs whose surface mostly stays intact, ended over 0.1 eV lower for 8 of 129 structures and as much higher for 1 (by at most 1.2 eV, or 11% of that one's binding against free atoms). It found 6 forms that the first hadn't, and missed 3. With a denser mesh (and a metal one layer thicker) or a wider sheet, the binding per atom of 12 clusters of four against free atoms moved by at most 0.09 eV (2%). Heaped less flat moved by at most 0.11 eV (10% of its mean size), but for one case whose new search missed the lowest heap, by 2.0 eV."], "members": [{"member": "3 atoms", "note": "Its flat form's atoms differ in height by 0.9 Å, so that form isn't a level layer. A reacted structure lies 2.3 eV lower in r²SCAN+rVV10. Its own record lists doubts.", "r²SCAN+rVV10": -0.13, "PBEsol": 0.31, "rev-vdW-DF2": 0.08}, {"member": "4 atoms", "note": "Its flat form's atoms differ in height by 1.4 Å, so that form isn't a level layer. A reacted structure lies 2.1 eV lower in r²SCAN+rVV10. Its own record lists doubts.", "r²SCAN+rVV10": 0.44, "HSE06+D3(BJ)": 0.39}, {"member": "5 atoms", "note": "A reacted structure lies 2.6 eV lower in r²SCAN+rVV10. Its own record lists doubts.", "r²SCAN+rVV10": -0.11, "rev-vdW-DF2": -0.2}], "agreement": {"margin": 0.05, "all methods": {"on_each_member's_sign": {"agree": 2, "disagree": 1}, "on_each_pair's_order": {"agree": 0, "disagree": 0, "too_close_to_tell": 1}}, "rev-vdW-DF2 against r²SCAN+rVV10": {"on_each_member's_sign": {"agree": 1, "disagree": 1}, "on_each_pair's_order": {"agree": 0, "disagree": 0, "too_close_to_tell": 1}, "mean_difference": 0.06, "mean_absolute_difference_as_percent_of_the_mean_size": 125.0, "mean_absolute_difference_in_changes_between_members_as_percent_of_their_mean_size": null}}}]}